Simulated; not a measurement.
{"property": "nucleation of a metal on a surface: a small cluster, flat against heaped", "metal": "Ir", "atoms": 6, "substrate": "monolayer MoTe₂", "series": ["Ir clusters on monolayer MoTe₂, by the number of atoms", "Clusters of 6 atoms on monolayer MoTe₂, by the metal", "Clusters of 6 Ir atoms, by the substrate"], "slab": "It's one free-standing layer. Its cell has 48 atoms.", "method": "Plane-wave PAW DFT, with a dipole correction, a 2×2 k-mesh and 0.03 eV of Gaussian smearing, from which the energies are extrapolated to none. r²SCAN+rVV10 (cutoff 570 eV) chose the structures. PBEsol (420 eV) and rev-vdW-DF2 (420 eV) relaxed those again wherever they give a value, with no wider search. Each of these has its own lattice constant. HSE06+D3(BJ) (420 eV) gives single points on r²SCAN+rVV10's structures. In the DFT code each final energy had a search for lower electronic states with collinear spins, which doesn't try every magnetic order. There is no spin–orbit, zero-point or thermal term, and no vibrations were calculated. The free atom is in each method's lowest state, which needn't be the real atom's.", "search": "The learned potentials PET-MAD-S v1.6.0 and PET-OMat-S v1.0.0 (with D3) and a third one relaxed 550 random, grown and altered starts, and any that split or came within 4.3 Å of its periodic image was dropped. r²SCAN+rVV10 at 450 eV on a 1×1 k-mesh shifted off Γ began to relax 21 of their low structures, and went on with 9, of which 5 had the full settings. A potential also chose some of the relaxations' steps, but every structure here ends on DFT's own forces (at most 0.06 eV/Å, or 0.08 in the other relaxed methods).", "definitions": "A cluster is heaped if an atom sits on top of others, or stands over 1.2 Å above one and clearly further from the slab, so an upright one counts. Any other is called flat, and can be tilted, puckered or even three-dimensional. Either may be a saddle. One under which a bond of the slab has parted counts apart, as reacted. Reactions, alloying and defects weren't searched for. But for their difference, the energies are of the lower of flat and heaped, and a positive binding is a gain.", "known_errors": "This method missed our own marks against measurements. In r²SCAN+rVV10, dimers' binding on metals had a median error of 47% (0.09 eV; always guessing the measured median gives 34%), too strong in 6 of 14, with the right sign in 10 of 11 changes over 0.1 eV. Lone atoms' binding, nearly all on metals, had a median error of 26% (0.53 eV; always guessing the measured median gives 15%), too strong in 21 of 26, with the right sign in 48 of 62 changes over 0.1 eV. Whether the flat cluster of six is the lower gave the observed wetting in 50 of 59 pairs, and wrongly said 'wets' in 9 and 'does not wet' in 0, while guessing that metals alone are wetted gets 50. No nitride, silica or passivated face was among these. A search of twice the effort from another seed, on 25 random pairs of this sort, ended over 0.1 eV lower for 8 of 129 structures and as much higher for 1 (by at most 1.2 eV, or 11% of that one's binding against free atoms). It found 6 forms that the first hadn't, and missed 3. With a denser mesh (and a metal one layer thicker) or a wider sheet, the binding per atom of 12 clusters of four against free atoms moved by at most 0.09 eV (2%). Heaped less flat moved by at most 0.11 eV (10% of its mean size), but for one case whose new search missed the lowest heap, by 2.0 eV.", "doubts": ["Some of these results are doubtful; see the notes after them."], "note": "Its flat form's atoms differ in height by 1.0 Å, so that form isn't a level layer.", "energies_eV": {"heaped less flat, for the whole cluster (positive if flat is lower)": {"r²SCAN+rVV10": -1.14, "PBEsol": -1.17, "rev-vdW-DF2": -1.16, "HSE06+D3(BJ)": -1.0}, "binding per atom, against lone adatoms": {"r²SCAN+rVV10": 1.36, "PBEsol": 1.39, "rev-vdW-DF2": 1.41, "HSE06+D3(BJ)": 1.16}, "binding of the last atom, against a lone adatom": {"r²SCAN+rVV10": 1.67, "PBEsol": 1.8, "rev-vdW-DF2": 1.8}, "energy per atom over the bulk metal": {"r²SCAN+rVV10": 2.78, "PBEsol": 2.73, "rev-vdW-DF2": 2.65}, "binding per atom, against free atoms": {"r²SCAN+rVV10": 4.8, "PBEsol": 5.65, "rev-vdW-DF2": 5.06, "HSE06+D3(BJ)": 4.58}, "binding against two clusters, of 4 and 2 atoms": {"r²SCAN+rVV10": 3.08, "PBEsol": 3.11, "rev-vdW-DF2": 3.18, "HSE06+D3(BJ)": 2.52}, "binding against two clusters, of 3 and 3 atoms": {"r²SCAN+rVV10": 3.07, "PBEsol": 3.46, "rev-vdW-DF2": 3.33}}, "agreement_on_the_sign": {"heaped less flat, for the whole cluster (positive if flat is lower)": "all 4 methods agree", "binding per atom, against lone adatoms": "all 4 methods agree"}, "reacted_over_the_lowest_intact_in_r²SCAN+rVV10_eV": -1.95, "structures_in_r²SCAN+rVV10": {"surface_cell_ang": [[14.16, 0.0], [7.08, 12.26]], "flat": {"shape": "three-dimensional", "raised_atoms": 0, "distances_between_neighbours_ang": [2.41, 2.48, 2.51, 2.52, 2.53, 2.57, 2.62, 2.75, 3.09], "each_atom's_nearest_in_the_slab_ang": ["Te 2.56", "Te 2.57", "Te 2.65", "Te 2.50, Te 2.61, Te 2.63", "Te 2.49, Te 2.50, Te 2.62", "Te 2.50"], "heights_over_the_clean_slab's_highest_atom_but_H_ang": [2.0, 2.06, 2.19, 1.3, 1.22, 2.26], "largest_move_of_a_slab_atom_but_H_ang": 0.38, "bader_charge_e": -1.46, "atoms'_Hirshfeld_moments_muB": [0.4, 0.9, 1.0, 0.4, 0.1, 0.6], "moment_of_the_cell_muB": 4.0, "highest_filled_and_lowest_empty_level_on_the_mesh_from_the_vacuum_eV": [-4.8, -4.57], "binding_within_the_cluster_lifted_off_and_frozen_eV": 20.26, "binding_of_that_frozen_cluster_to_the_slab_eV": 7.38, "distance_to_its_periodic_image_ang": 9.6, "atoms_from_its_middle_ang": ["Ir -0.61 -0.20 0.17", "Ir 1.66 0.88 0.22", "Ir -0.11 -2.55 0.35", "Ir 2.06 -1.59 -0.54", "Ir -2.64 1.16 -0.62", "Ir -0.36 2.30 0.42"], "nearest_slab_atoms_ang": ["Te -1.04 2.50 -1.97", "Te 0.40 -0.64 -2.15", "Te -3.04 -0.99 -1.82", "Te 2.41 2.30 -1.79", "Te 4.19 -0.71 -1.77", "Te -4.73 2.32 -1.71", "Te 2.38 -3.89 -1.79", "Te -1.13 -3.81 -1.73", "Mo -2.93 1.24 -3.58", "Mo 2.40 -1.79 -3.61"]}, "heaped": {"shape": "three-dimensional", "raised_atoms": 2, "distances_between_neighbours_ang": [2.37, 2.41, 2.41, 2.45, 2.48, 2.58, 2.61], "each_atom's_nearest_in_the_slab_ang": ["Te 2.52, Te 2.52, Te 2.53", "Te 2.49, Te 2.52, Te 2.59", "Te 3.48", "Te 2.59, Te 2.69", "Te 2.54, Te 2.57, Te 2.57", "Te 3.35"], "heights_over_the_clean_slab's_highest_atom_but_H_ang": [1.29, 1.39, 3.26, 1.95, 1.34, 2.7], "largest_move_of_a_slab_atom_but_H_ang": 0.26, "bader_charge_e": -1.41, "atoms'_Hirshfeld_moments_muB": [0.0, -0.1, 0.4, 0.0, 0.0, 0.2], "moment_of_the_cell_muB": 0.0, "highest_filled_and_lowest_empty_level_on_the_mesh_from_the_vacuum_eV": [-4.71, -4.53], "binding_within_the_cluster_lifted_off_and_frozen_eV": 19.8, "binding_of_that_frozen_cluster_to_the_slab_eV": 8.99, "distance_to_its_periodic_image_ang": 9.3, "atoms_from_its_middle_ang": ["Ir -1.82 0.08 -0.70", "Ir -0.06 -2.98 -0.60", "Ir -0.81 1.19 1.27", "Ir 0.77 2.46 -0.04", "Ir 1.78 0.18 -0.65", "Ir 0.14 -0.92 0.72"], "nearest_slab_atoms_ang": ["Te -2.01 -2.14 -1.89", "Te 1.91 -2.08 -1.88", "Te -0.06 1.19 -2.13", "Te -3.76 1.12 -1.93", "Te 3.75 1.12 -1.96", "Te -0.03 -5.22 -1.90", "Te 1.72 4.04 -2.00", "Mo -1.94 0.00 -3.74", "Mo 1.83 0.07 -3.71", "Mo -0.06 -3.09 -3.66"]}, "reacted": {"shape": "three-dimensional", "distances_between_neighbours_ang": [2.48, 2.48, 2.53, 2.57, 2.61, 2.61, 2.66, 2.71], "each_atom's_nearest_in_the_slab_ang": ["Te 2.50, Te 2.54, Te 2.69", "Te 2.51, Te 2.65", "Mo 2.45, Mo 2.48, Te 2.73, Te 2.80, Mo 2.82", "Te 3.21", "Te 2.58, Te 2.60, Te 2.62, Mo 2.70", "Te 2.49, Te 2.60, Te 2.62"], "heights_over_the_clean_slab's_highest_atom_but_H_ang": [1.22, 2.2, -0.47, 2.69, 0.86, 1.25], "slab_bonds_parted": {"Mo–Te": 3}, "largest_move_of_a_slab_atom_but_H_ang": 2.38, "bader_charge_e": -1.93, "atoms'_Hirshfeld_moments_muB": [0.0, 0.5, 0.0, 0.9, 0.0, 0.2], "moment_of_the_cell_muB": 2.0, "highest_filled_and_lowest_empty_level_on_the_mesh_from_the_vacuum_eV": [-4.74, -4.39], "distance_to_its_periodic_image_ang": 8.6, "atoms_from_its_middle_ang": ["Ir -1.51 1.41 -0.07", "Ir 0.96 1.18 0.91", "Ir 3.05 -0.05 -1.76", "Ir -0.78 -0.52 1.39", "Ir 1.02 -1.01 -0.43", "Ir -2.74 -1.01 -0.04"], "nearest_slab_atoms_ang": ["Mo 4.20 -1.57 -3.30", "Mo 2.17 1.87 -3.08", "Te -1.09 -0.35 -1.80", "Te 3.07 -0.16 0.97", "Te -3.20 2.89 -1.25", "Te 0.67 -3.46 -1.17", "Te -4.90 -0.24 -1.27", "Te -3.00 -3.34 -1.20", "Te 0.52 2.83 -1.12", "Mo 0.96 -1.39 -3.11", "Te 5.80 -0.32 -1.32", "Mo -1.25 1.94 -3.10", "Te 4.01 2.86 -1.30", "Mo -3.14 -1.35 -3.15", "Te 2.43 -0.23 -4.97"]}}, "states_in_HSE06+D3(BJ)": {"flat": {"moment_of_the_cell_muB": 4.0, "highest_filled_and_lowest_empty_level_on_the_mesh_from_the_vacuum_eV": [-4.9, -4.3]}, "heaped": {"moment_of_the_cell_muB": 0.0, "highest_filled_and_lowest_empty_level_on_the_mesh_from_the_vacuum_eV": [-4.76, -4.27]}, "clean slab": {"band_edges_from_the_vacuum_on_a_3x3_mesh_through_Gamma_eV": [-5.21, -3.7]}, "D3's_part_of_heaped_less_flat_which_can_jump_with_coordination_eV": 0.14}, "lone_adatom": {"binding_against_the_free_atom_eV": {"r²SCAN+rVV10": 3.44, "PBEsol": 4.26, "rev-vdW-DF2": 3.66, "HSE06+D3(BJ)": 3.42}, "in_r²SCAN+rVV10": {"each_atom's_nearest_in_the_slab_ang": ["Te 2.48, Te 2.48, Te 2.48, Mo 2.79"], "heights_over_the_clean_slab's_highest_atom_but_H_ang": [1.1], "largest_move_of_a_slab_atom_but_H_ang": 0.27, "bader_charge_e": -0.5, "atoms'_Hirshfeld_moments_muB": [0.5], "moment_of_the_cell_muB": 1.0, "highest_filled_and_lowest_empty_level_on_the_mesh_from_the_vacuum_eV": [-4.81, -4.51]}}, "free_atom's_unpaired_electrons": {"r²SCAN+rVV10": 3.0, "PBEsol": 3.0, "rev-vdW-DF2": 3.0, "HSE06+D3(BJ)": 3.0}, "bulk_metal_cohesive_energy_eV": {"r²SCAN+rVV10": 7.58, "PBEsol": 8.38, "rev-vdW-DF2": 7.71}, "clean_slab_in_r²SCAN+rVV10": {"band_edges_from_the_vacuum_on_a_3x3_mesh_through_Gamma_eV": [-5.07, -3.9]}, "other_runs": "Those of the lone adatom, the clean slab and the other references are in this pair's record of two atoms, and each smaller cluster's in its own.", "notes_on_the_results": {"doubts": ["With 2, 3, 4 and 6 Ir a reacted structure lies lower in r²SCAN+rVV10, so the intact ones that the energies use are only metastable.", "The program questioned the state or energy of the heaped cluster in HSE06+D3(BJ) (unconfirmed_state)."]}, "run_times": ["relaxations with a learned potential, and not DFT, 5 runs (54 atoms): 1 to 18 s each on one shared H100.", "search for a cluster's structures on the learned potential PET-MAD-S v1.6.0 (54 atoms): 207 s on 8 vCPUs (Intel Xeon).", "search for a cluster's structures on the learned potential PET-OMat-S v1.0.0 (54 atoms): 292 s on 8 vCPUs (Intel Xeon).", "r²SCAN+rVV10 points of a first look at a cluster, in the DFT code, 7 runs (54 atoms): 279 to 673 s each on 8 vCPUs (AMD EPYC, AMD EPYC 9755, Intel Xeon).", "r²SCAN+rVV10 points of a first look at a cluster (first steps chosen on PET-MAD-S v1.6.0, corrected to them), in the DFT code, 8 runs (54 atoms): 298 to 1,001 s each on 8 vCPUs (AMD EPYC, AMD EPYC 9755, Intel Xeon).", "r²SCAN+rVV10 points of a first look at a cluster (first steps chosen on PET-OMat-S v1.0.0, corrected to them), in the DFT code, 6 runs (54 atoms): 377 to 1,112 s each on 8 vCPUs (AMD EPYC, AMD EPYC 9755, Intel Xeon).", "r²SCAN+rVV10 points that relax a cluster (first steps chosen on PET-OMat-S v1.0.0, corrected to them), in the DFT code, 4 runs (54 atoms): 124 to 700 s each on 8 vCPUs (AMD EPYC 9755, Intel Xeon).", "r²SCAN+rVV10 points that relax a cluster, in the DFT code, 4 runs (54 atoms): 82 to 424 s each on 8 vCPUs (AMD EPYC, AMD EPYC 9755, Intel Xeon).", "r²SCAN+rVV10 points that relax a cluster (first steps chosen on PET-MAD-S v1.6.0, corrected to them), in the DFT code (54 atoms): 590 s on 8 vCPUs (Intel Xeon).", "r²SCAN+rVV10 points that relax a cluster, with the search for lower states (first steps chosen on PET-OMat-S v1.0.0, corrected to them), in the DFT code, 3 runs (54 atoms): 1,294 to 1,703 s each on 16 vCPUs (AMD EPYC, Intel Xeon, Intel Xeon 6975P-C).", "r²SCAN+rVV10 points that relax a cluster, with the search for lower states, in the DFT code, 2 runs (54 atoms): 1,051 to 1,437 s each on 16 vCPUs (AMD EPYC, AMD EPYC 9R45).", "PBEsol points that relax a cluster, with the search for lower states, in the DFT code (54 atoms): 264 s on 16 vCPUs (AMD EPYC).", "rev-vdW-DF2 points that relax a cluster, with the search for lower states, in the DFT code (54 atoms): 792 s on 16 vCPUs (Intel Xeon).", "HSE06+D3(BJ) single point of a cluster on its slab, with the search for lower states, in the DFT code, 2 runs (54 atoms): 10,571 to 15,448 s each on 32 vCPUs (AMD EPYC 9755, Intel Xeon).", "r²SCAN+rVV10 single points of a cluster lifted off its slab, with the search for lower states, in the DFT code, 2 runs (6 atoms): 790 to 1,854 s each on 8 vCPUs (AMD EPYC 9755).", "PBEsol points that relax a cluster, with the search for lower states (first steps chosen on PET-OMat-S v1.0.0, corrected to them), in the DFT code (54 atoms): 321 s on 16 vCPUs (AMD EPYC).", "rev-vdW-DF2 points that relax a cluster, with the search for lower states (first steps chosen on PET-OMat-S v1.0.0, corrected to them), in the DFT code (54 atoms): 657 s on 16 vCPUs (AMD EPYC 9755)."]}